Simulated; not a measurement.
{"material": "Mo3Al", "structure_type": "A15", "space_group": "Pm-3n (223)", "method": "Plane-wave PAW DFT, on a perfect, fully ordered crystal. r²SCAN, PBEsol and RPBE each relaxed it at 0 K within its space group, and searched its primitive cell for a lower electronic or magnetic state. Each keeps its own lattice. The main method is r²SCAN, whose lattice and moments any further method takes, with no such search. Spin–orbit coupling is left out unless it's named. The values are thermal means at 295 K over the interpolated bands' Fermi surface, of both spins. ρλ is the resistivity times the mean free path if every state has the same path, and at equal specularity and reflection a lower one usually means that walls and grain boundaries cost less. Its mean is that of the mean conductivity. The ballistic conductance is per area of the named plane. Sheets are counted in the double-zone scheme where the space group sticks bands together. A separate HSE06 run did search for a lower state, and the doubts give its result. These values have no lab check of their own.", "conventional_cell_by_method": {"r²SCAN": {"a_A": 4.9461}, "PBEsol": {"a_A": 4.9201}, "RPBE": {"a_A": 4.9913}}, "primitive_cell_in_r²SCAN": {"vectors_A": [[4.9461, 0.0, 0.0], [0.0, 4.9461, 0.0], [0.0, 0.0, 4.9461]], "fractional_sites": [["Al", 0.0, 0.0, 0.0], ["Al", 0.5, 0.5, 0.5], ["Mo", 0.25, 0.0, 0.5], ["Mo", 0.75, 0.0, 0.5], ["Mo", 0.0, 0.5, 0.25], ["Mo", 0.0, 0.5, 0.75], ["Mo", 0.5, 0.75, 0.0], ["Mo", 0.5, 0.25, 0.0]]}, "by_method": {"r²SCAN": {"rho_lambda_1e-16_ohm_m2": 14.4, "ballistic_conductance_1e15_S_m2": {"(001)": 0.563, "(110)": 0.494, "(111)": 0.504, "mean over all planes": 0.521}, "area_of_both_spins_per_A2": 21.2, "mean_speed_1e5_m_s": 5.21, "states_per_eV_and_atom": 0.417}, "PBEsol": {"rho_lambda_1e-16_ohm_m2": 14.6, "ballistic_conductance_1e15_S_m2": {"(001)": 0.553, "(110)": 0.489, "(111)": 0.497, "mean over all planes": 0.514}, "area_of_both_spins_per_A2": 20.9, "mean_speed_1e5_m_s": 5.14, "states_per_eV_and_atom": 0.404}, "RPBE": {"rho_lambda_1e-16_ohm_m2": 14.6, "ballistic_conductance_1e15_S_m2": {"(001)": 0.555, "(110)": 0.488, "(111)": 0.497, "mean over all planes": 0.514}, "area_of_both_spins_per_A2": 20.9, "mean_speed_1e5_m_s": 4.8, "states_per_eV_and_atom": 0.459}, "r²SCAN with spin–orbit coupling": {"rho_lambda_1e-16_ohm_m2": 14.5, "ballistic_conductance_1e15_S_m2": {"(001)": 0.561, "(110)": 0.491, "(111)": 0.501, "mean over all planes": 0.518}, "area_of_both_spins_per_A2": 21.1, "mean_speed_1e5_m_s": 5.16, "states_per_eV_and_atom": 0.419}, "LAK": {"rho_lambda_1e-16_ohm_m2": 14.0, "ballistic_conductance_1e15_S_m2": {"(001)": 0.581, "(110)": 0.507, "(111)": 0.519, "mean over all planes": 0.536}, "area_of_both_spins_per_A2": 21.8, "mean_speed_1e5_m_s": 5.17, "states_per_eV_and_atom": 0.443}, "TASK": {"rho_lambda_1e-16_ohm_m2": 14.6, "ballistic_conductance_1e15_S_m2": {"(001)": 0.556, "(110)": 0.488, "(111)": 0.498, "mean over all planes": 0.515}, "area_of_both_spins_per_A2": 21.0, "mean_speed_1e5_m_s": 5.54, "states_per_eV_and_atom": 0.384}, "HSE06": {"rho_lambda_1e-16_ohm_m2": 14.2, "ballistic_conductance_1e15_S_m2": {"(001)": 0.574, "(110)": 0.498, "(111)": 0.513, "mean over all planes": 0.528}, "area_of_both_spins_per_A2": 21.5, "mean_speed_1e5_m_s": 5.96, "states_per_eV_and_atom": 0.374}}, "mean_rho_lambda": {"range_across_methods_as_percent_of_their_mean": 4.2, "over_copper's_in_the_same_functional": {"r²SCAN": 2.19, "PBEsol": 2.24, "RPBE": 2.11, "r²SCAN with spin–orbit coupling": 2.2, "LAK": 2.12, "TASK": 2.22, "HSE06": 2.16}}, "sheets_in_r²SCAN_at_0_K_with_at_least_1_percent_of_the_area": [{"copies": 1, "form": "open", "percent_of_the_area": 42.0, "mean_speed_1e5_m_s": 4.65}, {"copies": 1, "form": "open", "percent_of_the_area": 40.0, "mean_speed_1e5_m_s": 5.98}, {"copies": 1, "form": "closed, around electrons", "percent_of_the_area": 10.0, "mean_speed_1e5_m_s": 6.06}, {"copies": 1, "form": "closed, around electrons", "percent_of_the_area": 7.8, "mean_speed_1e5_m_s": 3.53}], "percent_of_the_projected_states_within_0.1_eV_of_the_Fermi_level_in_r²SCAN": {"Al s": 1, "Al p": 9, "Al d": 1, "Mo s": 1, "Mo p": 3, "Mo d": 86}, "notes_on_the_results": {"doubts": ["In HSE06 the program warned of a possible lower state, with a gap or unpaired spins, though true metals can get that warning too. A search of the primitive cell found none."]}, "run_times": ["r²SCAN relaxation of the crystal, with a search for lower electronic states, in the DFT code (8 atoms): 35 s on 16 vCPUs (AMD EPYC).", "PBEsol relaxation of the crystal, with a search for lower electronic states, in the DFT code (8 atoms): 16 s on 32 vCPUs (AMD EPYC).", "RPBE relaxation of the crystal, with a search for lower electronic states, in the DFT code (8 atoms): 16 s on 32 vCPUs (AMD EPYC).", "r²SCAN Fermi surface, in the DFT code (8 atoms): 16 s on 16 vCPUs (AMD EPYC).", "PBEsol Fermi surface, in the DFT code (8 atoms): 11 s on 16 vCPUs (AMD EPYC).", "RPBE Fermi surface, in the DFT code (8 atoms): 9 s on 16 vCPUs (AMD EPYC).", "r²SCAN with spin–orbit coupling Fermi surface, in the DFT code (8 atoms): 20 s on 16 vCPUs (AMD EPYC).", "LAK Fermi surface, in the DFT code (8 atoms): 13 s on 16 vCPUs (AMD EPYC).", "TASK Fermi surface, in the DFT code (8 atoms): 12 s on 16 vCPUs (AMD EPYC).", "HSE06 Fermi surface, in the DFT code (8 atoms): 25 s on 16 vCPUs (AMD EPYC).", "HSE06 Fermi surface after a search for lower electronic states, in the DFT code (8 atoms): 122 s on 16 vCPUs (AMD EPYC)."]}